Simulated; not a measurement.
{"property": "how strain changes a point defect's energies", "host": "zinc-blende GaP", "formula": "GaP", "defect": "a vacancy of P paired with an interstitial H", "symbol": "v_P–H_i", "method": "Plane-wave PAW DFT, in a supercell of 256 sites with one k-point away from Γ, Gaussian smearing of 0.01 eV and no symmetry, at 0 K and without vibrations, dispersion or spin–orbit coupling. Each charge starts from its own lowest site, structure and spin, which a search of many sites, rebonded shapes and random moves had found in r²SCAN and HSE06, without strain and with an older build. Other low shapes or spins were tried again here, and any that came lower was taken. HSE06 relaxed the atoms to 0.005 eV/Å without strain, and to 0.01 at each strain of the series. DD-r²SCAN and r²SCAN each moved the atoms again, without strain. Each method has its own lattice and elastic constants, and its cutoff's middle is 510 eV in HSE06, 570 eV in DD-r²SCAN and 570 eV in r²SCAN. DD-r²SCAN is a dielectric-dependent global hybrid on r²SCAN, whose 10.7% of exact exchange is the inverse of r²SCAN's optical permittivity. G₀W₀ gives only the slope of the host's gap, on r²SCAN's orbitals and lattice and among 6×6×6 k-points. Each relaxed cell was searched for lower electronic states, with an open shell's net spin held. A strained one starts from the unstrained structure and magnetic order, so another form may come lower under strain. Dipoles come from the stress less the perfect supercell's, averaged over the defect's own symmetry. Charged formation energies have Kumagai and Oba's correction, with r²SCAN's static permittivity and its slope in the strain. Their dipoles take the band edge's own slope, in place of the program's estimated offset.", "known_error": "Against measurements, and as a share of their mean size, HSE06 missed the volumes of 12 dopants in Si, Ge, GaAs and diamond by 20% on average, the pressure shifts of 16 levels in Si, Ge, GaAs and InP by 19%, and the traceless dipoles of 6 defects in Si and diamond by 26%, with every clear sign right. Most of those levels' shifts are largely the band's own. No other host was checked, and so no oxide or nitride.", "definitions": "Strain and stress are positive in tension. The conventional cell's a lies along x and its b in the plane of x and y, and tensors are listed as xx, yy, zz, yz, xz and xy. The elastic dipole is minus the formation energy's slope in the strain, with the atoms' chemical potentials fixed. The relaxation volume is that energy's slope in the pressure, where 1 Å³ is 6.24 meV/GPa. It's the crystal's change of volume at a fixed number of sites. An atom's listed neighbours are only its nearest, and may leave out bonds that are over about a tenth longer. So these volumes and the series leave out the new site that a vacancy's atom may take elsewhere, which its formation volume and enthalpy would include. A charged defect's values depend on where its electrons go, and have the Fermi level tied to the valence band's top unless they name the conduction band. Where a strain splits either edge, dipoles and slopes take its mean, while the series takes the highest valence state and the lowest conduction one. Under biaxial strain the crystal is a film on the named plane with a free face, and under uniaxial stress a bar along the named direction with free sides, both by linear elasticity. Slopes are for the printed orientation under each equivalent plane or direction. The series takes at each sign the one that lowers the energy most, as if the defect could turn. Each charge is oriented and turned by itself, so the difference of two charges' printed slopes needn't be a level's.", "notes": ["By the search it can also take the charge -2, at which it wasn't strained."], "host_crystal": {"space_group": "F-43m", "a_b_c_Å": {"HSE06": [5.465, 5.465, 5.465], "DD-r²SCAN": [5.444, 5.444, 5.444], "r²SCAN": [5.452, 5.452, 5.452]}, "volume_per_atom_Å3": {"HSE06": 20.4, "DD-r²SCAN": 20.17, "r²SCAN": 20.26}, "bulk_modulus_GPa": {"HSE06": 88, "DD-r²SCAN": 91, "r²SCAN": 88}, "elastic_constants_in_HSE06_GPa": {"C11": 142, "C12": 61, "C44": 72}, "band_gap_eV": {"HSE06": 2.27, "DD-r²SCAN": 2.35, "r²SCAN": 1.85}, "gap_under_pressure_meV_per_GPa": {"HSE06": -19.7, "DD-r²SCAN": -18.0, "r²SCAN": -19.1, "G₀W₀": -13.3}, "dipole_to_add_per_unit_charge_for_the_conduction_band_in_HSE06_eV": [-1.7, -1.7, -1.7, 0.0, 0.0, 0.0]}, "states": [{"charge": 2, "net_spin_μB": 0, "structure_in_HSE06": {"point_group_within_0.04_Å": "3m", "in_words": "One H has 1 Ga at 1.63 Å, and lies 0.67 Å from a site of P, which in the perfect crystal has 4 neighbours at a mean 2.37 Å. The host's other largest moves are Ga by 0.45 Å, Ga by 0.45 Å and Ga by 0.45 Å.", "nearest_atoms_Å": ["H 0.00 0.00 0.00", "Ga -0.94 0.94 -0.94", "Ga 2.00 1.25 2.00", "Ga 2.00 -2.01 -1.26", "Ga -1.26 -2.01 2.00"]}, "Bader_charges_and_volumes_in_HSE06": "H -0.46 e and 13.9 Å³; the perfect host's Ga +0.97 e and 14.6 Å³; the perfect host's P -0.97 e and 26.2 Å³", "elastic_dipole_eV": {"HSE06": [5.9, 5.9, 5.9, 0.6, -0.6, 0.6], "DD-r²SCAN": [5.6, 5.6, 5.6, 0.6, -0.6, 0.6], "r²SCAN": [5.5, 5.5, 5.5, 0.5, -0.5, 0.5]}, "relaxation_volume_Å3": {"HSE06": 10.9, "DD-r²SCAN": 10.0, "r²SCAN": 10.0}, "relaxation_volume_with_the_Fermi_level_at_the_conduction_band_Å3": {"HSE06": 4.6, "DD-r²SCAN": 4.2, "r²SCAN": 3.9}, "slopes_of_the_formation_energy": {"meV_per_%_of_biaxial_strain": {"(0 0 1), (0 1 0), (1 0 0)": {"HSE06": -68, "DD-r²SCAN": -65, "r²SCAN": -63}}, "meV_per_%_of_strain_under_uniaxial_stress": {"[1 1 0], [1 0 -1], [0 1 1]": {"HSE06": -39, "DD-r²SCAN": -37, "r²SCAN": -37}, "[1 -1 0], [0 1 -1], [1 0 1]": {"HSE06": -27, "DD-r²SCAN": -26, "r²SCAN": -25}}}}, {"charge": 0, "net_spin_μB": 0, "structure_in_HSE06": {"point_group_within_0.04_Å": "mm2", "in_words": "One H lies between the sites, with 2 Ga at 1.84 Å. A site of P, which in the perfect crystal has 4 neighbours at a mean 2.37 Å, is empty, with 2 Ga at 2.03 Å and 2 Ga at 2.40 Å from its middle. The host's other largest moves are Ga by 0.53 Å and Ga by 0.53 Å.", "nearest_atoms_Å": ["H 0.00 -0.62 0.00", "Ga -1.28 -0.95 1.28", "Ga 1.28 -0.95 -1.28", "Ga -1.00 2.08 -1.00", "Ga 1.00 2.08 1.00"]}, "Bader_charges_and_volumes_in_HSE06": "H -0.46 e and 8.9 Å³", "elastic_dipole_eV": {"HSE06": [-11.2, 2.3, -11.2, 0.0, -1.6, 0.0], "DD-r²SCAN": [-11.5, 2.5, -11.5, 0.0, -1.6, 0.0], "r²SCAN": [-11.1, 2.3, -11.1, 0.0, -1.6, 0.0]}, "relaxation_volume_Å3": {"HSE06": -12.2, "DD-r²SCAN": -12.1, "r²SCAN": -12.1}, "slopes_of_the_formation_energy": {"meV_per_%_of_biaxial_strain": {"(0 0 1), (1 0 0)": {"HSE06": -7, "DD-r²SCAN": -8, "r²SCAN": -7}, "(0 1 0)": {"HSE06": 243, "DD-r²SCAN": 251, "r²SCAN": 241}}, "meV_per_%_of_strain_under_uniaxial_stress": {"[1 1 0], [1 -1 0], [0 1 1], [0 1 -1]": {"HSE06": -4, "DD-r²SCAN": -4, "r²SCAN": -3}, "[1 0 -1]": {"HSE06": 102, "DD-r²SCAN": 106, "r²SCAN": 103}, "[1 0 1]": {"HSE06": 135, "DD-r²SCAN": 140, "r²SCAN": 134}}}}, {"charge": -1, "net_spin_μB": 1, "structure_in_HSE06": {"point_group_within_0.04_Å": "m", "in_words": "One H has 1 Ga at 1.59 Å, and lies 1.03 Å from a site of P, which in the perfect crystal has 4 neighbours at a mean 2.37 Å. The host's other largest moves are Ga by 0.56 Å, Ga by 0.56 Å, P by 0.30 Å and P by 0.30 Å. The largest moments, in μB, are 0.35 on Ga.", "nearest_atoms_Å": ["H 0.00 0.00 0.00", "Ga -1.04 -0.59 1.04", "Ga 1.62 -0.36 -1.62", "Ga -0.61 2.34 -1.33", "Ga 1.33 2.34 0.61", "P -2.19 0.98 -2.85", "P 2.85 0.98 2.19"]}, "Bader_charges_and_volumes_in_HSE06": "H -0.41 e and 8.4 Å³", "elastic_dipole_eV": {"HSE06": [-8.8, -0.1, -8.8, -2.1, -7.3, 2.1], "DD-r²SCAN": [-9.1, 0.0, -9.1, -2.1, -7.5, 2.1], "r²SCAN": [-9.4, -0.1, -9.4, -1.9, -6.7, 1.9]}, "relaxation_volume_Å3": {"HSE06": -10.7, "DD-r²SCAN": -10.7, "r²SCAN": -11.5}, "relaxation_volume_with_the_Fermi_level_at_the_conduction_band_Å3": {"HSE06": -7.6, "DD-r²SCAN": -7.9, "r²SCAN": -8.5}, "slopes_of_the_formation_energy": {"meV_per_%_of_biaxial_strain": {"(0 0 1), (1 0 0)": {"HSE06": 13, "DD-r²SCAN": 13, "r²SCAN": 15}, "(0 1 0)": {"HSE06": 175, "DD-r²SCAN": 182, "r²SCAN": 187}}, "meV_per_%_of_strain_under_uniaxial_stress": {"[1 1 0], [0 1 -1]": {"HSE06": -15, "DD-r²SCAN": -15, "r²SCAN": -12}, "[1 -1 0], [0 1 1]": {"HSE06": 28, "DD-r²SCAN": 28, "r²SCAN": 27}, "[1 0 -1]": {"HSE06": 10, "DD-r²SCAN": 13, "r²SCAN": 24}, "[1 0 1]": {"HSE06": 160, "DD-r²SCAN": 165, "r²SCAN": 160}}}}], "levels": [{"transition": "(+2/0)", "above_the_valence_band_eV": {"HSE06": 0.87, "DD-r²SCAN": 0.83, "r²SCAN": 0.54}, "growth_of_its_distance_from_the_valence_band_meV_per_GPa": {"HSE06": -72, "DD-r²SCAN": -69, "r²SCAN": -69}, "growth_of_its_distance_from_the_conduction_band_meV_per_GPa": {"HSE06": 52, "DD-r²SCAN": 51, "r²SCAN": 50}}, {"transition": "(0/-1)", "above_the_valence_band_eV": {"HSE06": 1.63, "DD-r²SCAN": 1.61, "r²SCAN": 1.32}, "growth_of_its_distance_from_the_valence_band_meV_per_GPa": {"HSE06": 9, "DD-r²SCAN": 8, "r²SCAN": 3}, "growth_of_its_distance_from_the_conduction_band_meV_per_GPa": {"HSE06": -29, "DD-r²SCAN": -26, "r²SCAN": -22}}], "agreement_of_the_methods": "Each of the defect's volumes and slopes has 3 methods. Of the 21 that aren't close to zero, they agree on every sign, and their range is a median 7% of the largest size. They agree on the order of the charges' volumes.", "series_in_HSE06": {"hydrostatic_pressure": {"volume_change_%": [-1.5, 0.0, 1.5], "pressure_GPa": [1.36, 0.0, -1.27], "band_gap_eV": [2.246, 2.271, 2.295], "charge_+2": {"change_in_formation_energy_meV": [85, 0, -93], "the_same_at_the_conduction_band_meV": [34, 0, -45], "mean_distance_from_H_to_its_1_nearest_Ga_Å": [1.635, 1.63, 1.625]}, "charge_0": {"change_in_formation_energy_meV": [-107, 0, 93], "mean_distance_from_H_to_its_2_nearest_Ga_Å": [1.827, 1.841, 1.855], "mean_distance_from_an_empty_site_of_P_to_its_neighbours_Å": [2.193, 2.216, 2.24]}, "charge_-1": {"change_in_formation_energy_meV": [-99, 0, 78], "mean_distance_from_H_to_its_1_nearest_Ga_Å": [1.603, 1.586, 1.576]}, "(+2/0)_above_the_valence_band_eV": [0.776, 0.872, 0.964], "(0/-1)_above_the_valence_band_eV": [1.638, 1.63, 1.615]}, "biaxial_strain_on_(0 0 1)_unless_another_is_named": {"strain_%": [-2.0, -1.0, 0.0, 1.0, 2.0], "stress_GPa": [-3.21, -1.55, 0.0, 1.46, 2.82], "volume_change_per_unit_strain": 1.14, "band_gap_eV": [2.047, 2.16, 2.271, 2.114, 1.96], "rise_of_the_valence_top_beyond_its_mean_slope_meV": [82, 39, 0, 71, 138], "what_spin–orbit_coupling_would_add_to_that_rise_meV": [-1, -1, 0, -19, -24], "charge_+2": {"change_in_formation_energy_meV": [247, 134, 0, 63, 98], "the_same_at_the_conduction_band_meV": [-202, -89, 0, -252, -525], "mean_distance_from_H_to_its_1_nearest_Ga_Å": [1.647, 1.635, 1.63, 1.627, 1.623]}, "charge_0": {"plane": ["(0 1 0)", "(0 1 0)", null, "(0 0 1)", "(0 0 1)"], "change_in_formation_energy_meV": [-540, -257, 0, -12, -32], "mean_distance_from_H_to_its_2_nearest_Ga_Å": [1.807, 1.824, 1.841, 1.849, 1.856], "mean_distance_from_an_empty_site_of_P_to_its_neighbours_Å": [2.195, 2.205, 2.216, 2.237, 2.258]}, "charge_-1": {"plane": ["(0 1 0)", "(0 1 0)", null, "(0 0 1)", "(0 0 1)"], "change_in_formation_energy_meV": [-511, -236, 0, -69, -153], "mean_distance_from_H_to_its_1_nearest_Ga_Å": [1.665, 1.628, 1.586, 1.585, 1.581]}, "(+2/0)_above_the_valence_band_eV": [0.478, 0.676, 0.872, 0.834, 0.806], "(0/-1)_above_the_valence_band_eV": [1.66, 1.651, 1.63, 1.573, 1.509]}, "uniaxial_stress_along_[1 1 0]_unless_another_is_named": {"strain_%": [-1.0, 0.0, 1.0], "stress_GPa": [-1.5, 0.0, 1.44], "volume_change_per_unit_strain": 0.56, "band_gap_eV": [2.176, 2.271, 2.184], "rise_of_the_valence_top_beyond_its_mean_slope_meV": [60, 0, 34], "what_spin–orbit_coupling_would_add_to_that_rise_meV": [-17, 0, -6], "charge_+2": {"direction": ["[1 -1 0]", null, "[1 1 0]"], "change_in_formation_energy_meV": [141, 0, 24], "the_same_at_the_conduction_band_meV": [-50, 0, -151], "mean_distance_from_H_to_its_1_nearest_Ga_Å": [1.635, 1.63, 1.629]}, "charge_0": {"direction": ["[1 0 1]", null, "[1 1 0]"], "change_in_formation_energy_meV": [-141, 0, -10], "mean_distance_from_H_to_its_2_nearest_Ga_Å": [1.842, 1.841, 1.852], "mean_distance_from_an_empty_site_of_P_to_its_neighbours_Å": [2.211, 2.216, 2.228]}, "charge_-1": {"direction": ["[1 0 1]", null, "[1 1 0]"], "change_in_formation_energy_meV": [-227, 0, -54], "mean_distance_from_H_to_its_1_nearest_Ga_Å": [1.586, 1.586, 1.582]}, "(+2/0)_above_the_valence_band_eV": [0.731, 0.872, 0.855], "(0/-1)_above_the_valence_band_eV": [1.544, 1.63, 1.586]}}, "run_times": ["HSE06 relaxation and search for lower states of the perfect supercell, in the DFT code (256 atoms): 81 s on one H100.", "HSE06 relaxation and search for lower states, in the DFT code, 3 runs (256 atoms): 77 to 96 s each on one H200.", "HSE06 relaxations and searches for lower states under strain of the perfect supercell, in the DFT code, 5 runs (256 atoms): 134 to 281 s each on one H200.", "HSE06 relaxations and searches for lower states under strain of the perfect supercell, in the DFT code (256 atoms): 145 s on one H100.", "HSE06 relaxations and searches for lower states under strain, in the DFT code, 3 runs (256 atoms): 579 to 654 s each on one H200.", "r²SCAN relaxation and search for lower states of the perfect supercell, in the DFT code (256 atoms): 223 s on 32 vCPUs (AMD EPYC).", "r²SCAN relaxation, in the DFT code, 2 runs (256 atoms): 292 to 542 s each on 32 vCPUs (AMD EPYC).", "DD-r²SCAN relaxation and search for lower states of the perfect supercell, in the DFT code (256 atoms): 99 s on one H200.", "DD-r²SCAN relaxation and search for lower states, in the DFT code, 3 runs (256 atoms): 100 to 119 s each on one H200.", "r²SCAN relaxation and search for lower states, in the DFT code, 3 runs (256 atoms): 278 to 373 s each on 32 vCPUs (AMD EPYC, Intel Xeon)."]}